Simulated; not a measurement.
{"formula": "Ba3Pt2Sn7", "space_group": "Cmmm", "property": "orbital make-up of the electronic states", "method": {"name": "r²SCAN, with Löwdin's projections of the states", "program": "our DFT code", "known_error": "In our tests on 61 crystals, our DFT code and VASP agreed within 0.05 eV on a centre and 1 point on a share nine times in ten, but another choice of orbitals often changes a share by 10 to 60% of itself, and typically moves a centre by 0.1 eV, or by 0.3 for an early metal's d and 0.7 for a metal's p."}, "notes": ["Our DFT code projects the states on free atoms' orbitals, made orthogonal by Löwdin's method, and our own script averages over energy, so counts and shares are approximate.", "A shell's centre is the mean energy of the middle 80% of its filled states, over all its element's atoms, and its marks are the means around their 10% and 90% points. Its count includes its share of the bonds, so a formally empty shell has one too.", "Energies are from the Fermi level, and states are counted down to −12 eV, or −17 for Ba 5p, Sn 5s and Sn 5p. A shell may have gaps between its marks, so its centre is a mean and needn't be a level. Weight in a distant band can pull a mark far out, and the centre too.", "Densities of states are of both spins, and are converged to about 5%, except beside narrow peaks and in dips. Those at the Fermi level are averaged over about 0.1 eV, so beside a steep edge they take in its tail.", "The rest of the states lies in shells that aren't named, such as most elements' outer s, or in no orbital, as between the atoms. Most metals' empty p shells aren't projected on, so their neighbours' counts and shares take in part of that weight.", "The empty d shell of Ba is projected on for the shares, and not for the counts.", "The d shell of Ba is wide enough to take in part of the neighbours' states, so its weight at the Fermi level can be too high.", "These states are calculated without spin–orbit coupling, which would split Ba 5p, Pt 5d and Sn 5p."], "structure": {"cell": {"a": 4.818, "b": 29.121, "c": 4.918}, "sites": [["Ba", "2a", 0, 0, 0], ["Ba", "4j", 0, 0.3187, 0.5], ["Pt", "4i", 0, 0.129, 0], ["Sn", "2c", 0.5, 0, 0.5], ["Sn", "4i", 0, 0.2206, 0], ["Sn", "4i", 0, 0.4135, 0], ["Sn", "4j", 0, 0.0863, 0.5]], "relaxed_in": "r²SCAN", "starting_structure": "a guess, made by putting other elements into a known structure and scaling its cell"}, "values": {"filled_shells": {"Ba 5p": {"electrons_per_atom": 6.0, "centre_eV": -13.54, "lower_mark_eV": -13.7, "upper_mark_eV": -12.6}, "Pt 5d": {"electrons_per_atom": 9.1, "centre_eV": -3.39, "lower_mark_eV": -4.7, "upper_mark_eV": -1.8}, "Sn 5s": {"electrons_per_atom": 1.6, "centre_eV": -7.08, "lower_mark_eV": -9.0, "upper_mark_eV": -2.6}, "Sn 5p": {"electrons_per_atom": 2.9, "centre_eV": -2.44, "lower_mark_eV": -6.8, "upper_mark_eV": -0.5}}, "states_at_the_fermi_level_per_eV_per_atom": 0.53, "mean_states_per_eV_per_atom_in_ranges_from_the_fermi_level": {"−1.5 to 0 eV": 0.58, "−0.3 to 0 eV": 0.52, "0 to 0.3 eV": 0.51, "0 to 1.5 eV": 0.38}, "shares_at_the_fermi_level_percent": {"Sn 5p": 57, "Ba 5d": 21, "Pt 5d": 10, "Sn 5s": 8, "the rest": 5}, "states_at_the_fermi_level_per_eV_per_atom_of_its_element": {"Ba 5d": 0.46, "Pt 5d": 0.3, "Sn 5s": 0.07, "Sn 5p": 0.52}}, "ground_state": {"method": "r²SCAN", "program": "our DFT code", "energy_above_hull_meV_per_atom": 87, "magnetic_order": "none"}, "notes_on_the_results": {"notes": ["Within 1.5 eV of the Fermi level the density of states, per eV and atom and averaged over about 0.1 eV, is highest (0.71) at the lower end of that range. Within 1.5 eV of the Fermi level it is lowest (0.22) at +0.75 eV."]}, "run_times": {"this_property": ["Our DFT code, r²SCAN single point with density of states, 2 runs (12 atoms, 448 k-points, 14×14×14 k-mesh for the density of states): 90 s to 1.9 min each on 16 vCPUs (AMD EPYC).", "Of these, the runs added for the analysis of the shells (methods run: r²SCAN) used 31 vCPU-minutes.", "Of these, the runs added for the analysis of the Fermi level (methods run: r²SCAN) used 24 vCPU-minutes.", "A calculation may also rest on runs that weren't added for it."]}}